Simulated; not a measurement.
{"property": "local vibrational modes of a defect", "host": "wurtzite AlN", "formula": "AlN", "defect": "C on a site of N paired with S on a site of N", "symbol": "C_N–S_N", "charge": "+1", "space_group_of_the_host": "P6_3mc", "series": ["Local modes of C on a site of N paired with another defect, in wurtzite AlN", "Local modes of C_N–S_N in wurtzite AlN, by charge", "Local modes of C_N–S_N(+1) across hosts"], "method": "Every value is calculated by DFT, and not measured, in the plane-wave PAW program VASP 6.6.1, and is in the meta-GGA r²SCAN unless it's under another method's name. The cell has 72 sites, on the lattice of r²SCAN in our DFT code, with one mean-value k-point, a cutoff of 500 eV and the PAW files Al, C_GW_new, N_GW_new and S_GW. Its charge has a uniform background, and its forces no correction for that. Each run began with a rough one in PBEsol, from neutral atoms, whose mismatch in charge can set off a BRMIX warning there. The form and spin that it starts from were the lowest at this charge in HSE06, in a search of many sites, shapes and spins in our DFT code, on an earlier build, in which this charge is stable for some Fermi levels. That leaves out states whose carrier spreads into the host's bands. Such a search misses a lower form in about 4% of cases. r²SCAN relaxed that start, and moved the light atom (C#1) by ±0.02 Å along three axes. The other force constants began as the perfect supercell's in r²SCAN, with guessed springs for new bonds. Those that a local mode needs were then calculated, by further moves along it, until at least 95% of it lay along calculated moves. That analysis is by our own code. To compare methods, the screened hybrid HSE06 and the GGAs PBEsol and RPBE were each set to relax the defect in that cell, and to move it there along the highest of those modes, up to three (only the highest of a degenerate set), allowing for a small change in their shape. All keep that one lattice. Each method's own would change its values. There is no dispersion term, spin–orbit coupling, temperature or zero-point expansion of the lattice.", "lab_check": "For modes of heavier atoms, r²SCAN passed a check against 45 measured lines in semiconductors, with none in an oxide. It found no mode for one. Its harmonic values of the rest were 2.0% off on average and 9% at worst, and its changes between defects in one host were 8% off, with the right sign in 269 of the 270 that were over 3%. HSE06 was about 2% off, and PBEsol and RPBE 3 to 4% too low. Over both H and heavier atoms, 45 isotope shifts were 4.6% off. Most of the measured lines were read in abstracts, reviews and tables, and no mode in a gap of the host's bands was among them.", "known_error": "In 95 defects in oxides, nitrides and other crystals with wide gaps, a cell of about twice this size changed local modes by 0.5% on average and 2.6% at most, but for one that relaxed otherwise. A 2×2×2 k-mesh changed those of about 120 defects by 0.2% on average and 3% at most. Harder PAW files at 950 eV changed 115 defects' modes by 0.5% on average and 7% at most. Moving every atom changed three defects' by at most 0.2%. A mode near a band's edge can count as local in one cell and not in another, and one can be missed if it's weakly localised, above all in a gap, or if it lies mostly on a displaced neighbour. Under 1,000 cm⁻¹ HSE06's values, which come from its forces, are now and then rough. ", "definitions": "A local mode here lies outside the perfect crystal's phonon bands (over 1% above their top, or in a gap and 2.5% clear of them), and has at least 30% of its kinetic energy on the light atoms and their neighbours. The defect's other atoms may have modes of their own, which are given apart, and only where they were calculated and lie over 2% above the bands. The point group is that of the atoms within about 3 Å of the defect, to 0.05 Å. Modes that it makes degenerate are given as one, at their mean, since the cell's shape and its k-points can split them, and can lower the point group too. Wavenumbers are harmonic unless they're called anharmonic, and are for each element's commonest isotope. Whether a mode shows in infrared absorption or Raman scattering isn't calculated. A light atom's force constants and own wavenumbers are with every other atom held, along its three principal axes, and aren't lines of a spectrum. Its quartiles are those of the wavenumbers among which its kinetic energy along that axis is shared once all atoms move. Inside the host's bands these are rough, since they rest mostly on the perfect crystal's force constants, and are no sharp lines. A small v is a vacancy.", "structure_in_r²SCAN": {"shape": "One C lies on a 4-fold site of N, with 4 Al at 1.93 to 2.02 Å. One S lies on a 4-fold site of N, with 4 Al at 2.21 to 2.28 Å. Those two atoms are 3.00 Å apart.", "point_group": "Cs", "atoms_Å": {"C#1": "0.000 0.000 0.000", "Al#2": "1.672 0.964 0.083", "Al#3": "-1.561 0.967 0.603", "Al#4": "0.065 -1.833 0.608", "Al#5": "0.072 0.047 -2.018", "S#6": "1.596 0.919 2.363"}, "largest_force_left_eV/Å": 0.008}, "electrons_in_r²SCAN": {"net_spin_μB": 1, "moments_in_the_atoms'_spheres_μB": {"C#1": 0.38, "S#6": 0.06}, "least_gap_within_one_spin_at_the_k_point_eV": 1.34, "energies_of_other_net_spins_above_it_unrelaxed_eV": {"3 μB": 5.35}}, "top_of_the_host's_phonon_bands_in_r²SCAN": "898 cm⁻¹, from the force constants of a perfect cell of 160 sites. Those lack the long-range field of the longest longitudinal optical waves, which may lie higher, or in a gap. Without that field a gap among the optical bands can also close, and a mode in it then isn't listed.", "local_modes": [{"r²SCAN_wavenumber_cm⁻¹": 597, "degeneracy": 1, "lies": "in the gap between the host's phonon bands, from 577 to 623 cm⁻¹", "shares_of_its_kinetic_energy": {"C#1": 0.36, "Al#2": 0.09, "Al#5": 0.05, "Al#3": 0.03, "Al#4": 0.02}, "moves_for_a_longest_of_1": {"C#1": "0.30 0.17 0.94", "Al#2": "-0.28 -0.17 0.00", "Al#3": "0.11 -0.04 -0.13", "Al#4": "0.01 0.13 -0.10", "Al#5": "0.05 0.07 -0.24", "S#6": "-0.02 -0.03 -0.09"}, "changes_of_bonds_with_those_moves": {"C#1–Al#2": -0.72, "C#1–Al#4": -0.29, "C#1–Al#3": -0.29, "C#1–Al#5": 1.17}, "direction_of_C#1's_move": "20° from the c axis", "isotopes_in_r²SCAN": [{"change": "¹³C in place of ¹²C at C#1", "no_value": "It then mixes with other modes, or no longer counts as local."}], "by_method_cm⁻¹": {"r²SCAN": 597, "HSE06": 591, "PBEsol": 587, "RPBE": 591}, "methods'_range_as_%_of_their_mean": 1.7}], "light_atoms_in_r²SCAN": [{"atom": "C#1", "neighbours_Å": {"Al#2": 1.931, "Al#4": 1.933, "Al#3": 1.933, "Al#5": 2.02}, "principal_axes": [{"axis": "0.77 0.46 -0.44", "force_constant_eV/Å²": 23.7, "own_wavenumber_cm⁻¹": 733, "quartiles_cm⁻¹": [730, 780, 840]}, {"axis": "0.51 -0.86 0.00", "force_constant_eV/Å²": 22.7, "own_wavenumber_cm⁻¹": 717, "quartiles_cm⁻¹": [710, 780, 810]}, {"axis": "0.38 0.23 0.90", "force_constant_eV/Å²": 13.9, "own_wavenumber_cm⁻¹": 562, "quartiles_cm⁻¹": [520, 600, 600]}]}], "bonds_by_method_Å": {"mean from C#1 to Al#2, Al#4 and Al#3": {"r²SCAN": 1.932, "HSE06": 1.934, "PBEsol": 1.929, "RPBE": 1.928}}, "host_crystal": {"primitive_cell_Å": ["3.1071 0.0000 0.0000", "-1.5536 2.6908 0.0000", "0.0000 0.0000 4.9789"], "supercell_matrices": {"72 sites": [[-3, -1, -1], [3, 1, -1], [0, -3, 1]]}}, "run_times": ["r²SCAN relaxation, force constants and local modes, in VASP, in the small cell (72 atoms): 1,950 s on 16 vCPUs (Intel Xeon).", "HSE06 relaxation and displacements, in VASP, in the small cell (72 atoms): 612 s on 32 vCPUs (AMD EPYC).", "PBEsol relaxation and displacements, in VASP, in the small cell (72 atoms): 374 s on 16 vCPUs (Intel Xeon).", "RPBE relaxation and displacements, in VASP, in the small cell (72 atoms): 575 s on 16 vCPUs (Intel Xeon).", "r²SCAN single point at another spin, in VASP, in the small cell (72 atoms): 100 s on 16 vCPUs (AMD EPYC)."]}